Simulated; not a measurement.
{"formula": "La6CoCl10", "space_group": "P-1", "property": "effective masses", "method": {"name": "r²SCAN+rVV10 without spin–orbit coupling or phonons, as the bare bands' conductivity masses, averaged over each edge's carriers at 300 K", "program": "The DFT code and BoltzTraP2 26.3.1"}, "notes": ["A carrier's mass is the harmonic mean over directions.", "The distance to the next band is the least at one k-point, among the states within 0.1 eV of the edge.", "The moments are held in their order, which a real crystal may have lost at 300 K. Another order, even of nearly the same energy, can halve or double a heavy mass.", "The remaining notes are on the crystal's structure and ground state.", "Without a U, the gap in r²SCAN+rVV10 of a compound with moments on an open d shell can be several times too narrow.", "r²SCAN+rVV10 can choose the wrong magnetic order, or give one to a crystal that really has none."], "caution": "Some of these results are doubtful; see the notes after them.", "structure": {"cell": {"a": 7.57, "b": 8.762, "c": 9.447, "alpha": 119.22, "beta": 107.31, "gamma": 98.57}, "sites": [["La", "2i", -0.0042, 0.8358, 0.6423], ["La", "2i", 0.1248, 0.7655, 0.0417], ["La", "2i", 0.4013, 0.2588, 0.181], ["Co", "1a", 0, 0, 0], ["Cl", "2i", 0.1312, 0.8822, 0.3884], ["Cl", "2i", 0.1589, 0.5758, 0.7021], ["Cl", "2i", 0.2599, 0.4572, 0.0347], ["Cl", "2i", 0.4341, 0.3197, 0.5176], ["Cl", "2i", 0.4429, 0.0441, 0.8328]], "relaxed_in": "r²SCAN+rVV10", "starting_structure": "a guess, made by putting other elements into another crystal's structure, and relaxing or resizing it with learned potentials"}, "values": {"electron_mass_mₑ": 16, "electron_masses_by_direction_mₑ": {"at 16° from [1−10]": 13, "at 24° from the normal to the ac plane": 16, "at 8° from c": 19}, "electron_density_of_states_mass_mₑ": 10, "effective_density_of_conduction_states_at_300_K_per_cm3": 8.2e+20, "distance_to_the_next_conduction_band_of_its_spin_eV": 0.01, "hole_mass_mₑ": 16, "hole_masses_by_direction_mₑ": {"at 10° from [1−11]": 11, "at 22° from [111]": 16, "at 9° from [1−1−1]": 27}, "hole_density_of_states_mass_mₑ": 6.6, "effective_density_of_valence_states_at_300_K_per_cm3": 4.2e+20, "distance_to_the_next_valence_band_of_its_spin_eV": 0.17}, "ground_state": {"method": "r²SCAN+rVV10", "program": "dft", "energy_above_hull_meV_per_atom": 44, "magnetic_order": "antiferromagnetic", "kind_of_order_is_decided_in_this_method": false}, "notes_on_the_results": {"notes": ["The gap of these bands, 0.47 eV, is well under HSE06's, 0.90, but HSE06 can overstate the gaps of such compounds, so either may be the nearer.", "The real crystal may be a metal, without these band edges.", "The magnetic cell is twice as large as the crystal's primitive cell. That folds the bands, so the next band can be the same one, brought from another wavevector.", "The remaining notes are on the crystal's structure and ground state.", "The crystal's relaxation moved far from the starting structure.", "The magnetic order is undecided, since the lowest states are too close to rank with confidence. The spins lie 7.6 Å or more apart and hardly couple, so they would be paramagnetic at all but the lowest temperatures.", "The gap depends on the order: in r²SCAN+rVV10 and on the same k-points, another state, with a net moment of 1.0 μB per formula unit, has a gap that is 0.08 eV narrower."], "on_the_method": {"known_error": "We have no test on magnets or on bands as narrow as its electrons' and holes', whose masses depend strongly on the functional, and whose real carriers often hop as small polarons."}}, "run_times": {"this_property": ["r²SCAN+rVV10 single point with band energies, 6 runs (34 atoms, 48 k-points, spin-polarised): from 69 s (bands at 1 k-point) to 9.3 min (bands at 320 k-points) on 16 vCPUs (Intel Xeon), summing to 29 min.", "BoltzTraP2, band interpolation and Boltzmann transport (34 atoms, 24 bands, 291 irreducible k-points): 6 s on 4 vCPUs (Intel Xeon).", "Together these used 7.6 vCPU-hours."]}}